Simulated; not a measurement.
{"formula": "Cs2EuAt4", "space_group": "I4/mmm", "property": "orbital make-up of the electronic states", "method": {"name": "r²SCAN+rVV10, with Löwdin's projections of the states", "program": "our DFT code", "known_error": "In our tests on 61 crystals, our DFT code and VASP agreed within 0.05 eV on a centre and 1 point on a share nine times in ten, but another choice of orbitals often changes a share by 10 to 60% of itself, and typically moves a centre by 0.1 eV, or by 0.3 for an early metal's d and 0.7 for a metal's p."}, "notes": ["Our DFT code projects the states on free atoms' orbitals, made orthogonal by Löwdin's method, and our own script averages over energy, so counts and shares are approximate.", "A shell's centre is the mean energy of the middle 80% of its filled states, over all its element's atoms, and its marks are the means around their 10% and 90% points. Its count includes its share of the bonds, so a formally empty shell has one too.", "Energies are from the valence-band top, and states are counted down to −12 eV, or −17 for Cs 5p, Eu 5d and At 6p. A shell may have gaps between its marks, so its centre is a mean and needn't be a level. Weight in a distant band can pull a mark far out, and the centre too.", "The shares of the highest filled and the lowest empty state are means over any states that are degenerate with them. Those within 0.3 eV can differ, since a flatter band nearby can outweigh that state.", "The empty d shell of Cs isn't projected on, so the other atoms' shares take in part of that weight.", "The d shell of Eu is wide enough to take in part of the neighbours' states, so its weight in the filled states can be too high.", "These states are calculated without spin–orbit coupling, which would split At 6p, Cs 5p and Eu 4f, and could mix or swap the make-up of the band edges.", "The remaining notes are on the crystal's structure and ground state.", "Nearly all the compounds of At from which the hull is built are copies of like elements' compounds, so a missing competing phase is likelier than usual.", "r²SCAN puts Eu's filled 4f levels too high, which narrows the gap of a compound of divalent Eu or closes it, and its volume can be 5% too small. Spin–orbit coupling, left out unless a result names it, is strong in At. In our r²SCAN tests it raised four astatides' formation energies by 0.2 eV per At atom, lowered KAtF₄'s by as much, and narrowed the astatides' gaps by up to 0.9 eV.", "The ground state's band edges weren't searched for again with spin–orbit coupling, so its gap with that may be too wide. The ground state's two gaps alone don't show whether spin–orbit coupling has inverted the bands.", "The gap in r²SCAN+rVV10 is typically 20 to 30% too narrow, by our tests.", "With spin–orbit coupling a gap in r²SCAN+rVV10 is usually too narrow, unless the bands are inverted, so it needn't be nearer the real one than the gap without.", "r²SCAN+rVV10 can choose the wrong magnetic order, or give one to a crystal that really has none."], "caution": "Some of these results are doubtful; see the notes after them.", "structure": {"cell": {"a": 6.396, "c": 19.557}, "sites": [["Cs", "4e", 0, 0, 0.3635], ["Eu", "2a", 0, 0, 0], ["At", "4c", 0, 0.5, 0], ["At", "4e", 0, 0, 0.1681]], "relaxed_in": "r²SCAN+rVV10", "starting_structure": "a guess, made by putting other elements into another crystal's structure, with its cell estimated from like compounds, by learned potentials and a fit to DFT's volumes"}, "values": {"filled_shells": {"Cs 5p": {"electrons_per_atom": 6.0, "centre_eV": -10.07, "lower_mark_eV": -10.1, "upper_mark_eV": -10.0}, "Eu 5d": {"electrons_per_atom": 1.4, "centre_eV": -5.09, "lower_mark_eV": -15.8, "upper_mark_eV": -3.0}, "Eu 4f": {"electrons_per_atom": 7.0, "centre_eV": -0.04, "lower_mark_eV": -0.1, "upper_mark_eV": 0.0}, "At 6p": {"electrons_per_atom": 5.5, "centre_eV": -3.22, "lower_mark_eV": -4.2, "upper_mark_eV": -2.5}}, "shares_within_0.3_eV_of_the_valence_band_top_percent": {"Eu 4f": 99, "At 6p": 1}, "shares_within_0.3_eV_of_the_conduction_band_bottom_percent": {"Eu 5d": 35, "At 6p": 2, "the rest": 63}, "shares_of_the_highest_filled_state_percent": {"Eu 4f": 98, "At 6p": 2}, "shares_of_the_lowest_empty_state_percent": {"the rest": 100}}, "ground_state": {"method": "r²SCAN+rVV10", "program": "our DFT code", "energy_above_hull_meV_per_atom": 55, "magnetic_order": "antiferromagnetic"}, "notes_on_the_results": {"notes": ["The highest energy at which Cs 5p holds most of the states is −10.01 eV, and the next band begins 4.80 eV above that.", "The rest of the states lies in shells that aren't named, such as most elements' outer s, or in no orbital, as between the atoms. At the conduction-band bottom it is so large that the named shells are a poor description. Most metals' empty p shells aren't projected on, so their neighbours' counts and shares take in part of that weight."]}, "run_times": {"this_property": ["Our DFT code, r²SCAN+rVV10 single point with density of states (14 atoms, 3×3×3 k-mesh, 294-point k-mesh for the density of states, spin-polarised): 2.5 min on 16 vCPUs (Intel Xeon)."]}}